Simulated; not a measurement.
{"film": "amorphous Ga–Zn oxide (Ga:Zn = 1:2)", "defect": "one added F", "series": "Added F atoms in amorphous Ga–Zn oxide (Ga:Zn = 1:2), from site to site", "method": "Plane-wave PAW DFT in our DFT code, at the one k-point (¼, ¼, ¼) and at the film's own fixed lattice. r²SCAN found the structures, with the middle of a smooth cutoff at 330 eV in the searches and then at 540 eV. HSE06, DD-PBE0 and HISS are single points at those structures, at 510 eV. DD-PBE0 has 1/ε∞ = 0.302 of exact exchange, by the film's calculated ε∞, and HISS is a double range-separated hybrid. An even number of electrons was relaxed without spin, and then tested for a lower magnetic state in r²SCAN, but not in the hybrids. \"HSE06, relaxed\" is no single point, but has each structure converged again in HSE06. At each charge DFT relaxed starting structures about the site. Where a first round of those gave a form of the wanted sort, with an even number of electrons, a learned potential proposed more. The lowest form of that sort was taken, which needn't be the lowest in the cell. Where hops were searched, it then settled, step by step, into any lower minimum that it reaches with its charge kept, either over less than 0.2 eV or, if that minimum is no hop away, by a way no higher than its lowest hop. The film wasn't annealed about it. Only the ion F⁻ was searched, between the film's atoms or in the place of an O that it pushes out. The first starts lay within about 3.5 Å of the chosen O, and were followed wherever they relaxed to. A hop moves the defect by over 1.5 Å, or changes which anions are bonded to each other. It keeps its charge all the way, and in r²SCAN has a barrier back of at least 0.15 eV. Ways on which the charge leaves for a band weren't aimed at, and don't count. A move of under 2.5 Å counts only if the ion both loses a metal and gains one. Changing places with an O was hardly searched. A hop may only cross the void that it's in, and leaving that can take several times as much, so the lowest doesn't show how mobile it is. A hop's barrier is r²SCAN's highest saddle over the start, with no zero-point energy or correction for images. Where it has several, those within 0.1 eV of that one were tested too, and some lower ones, as where its prefactor is large. Its rate adds the waiting time over any of them that lengthens the wait by a quarter or more in some method. An untested one may still be the slowest. A rate is along that one way, and counts no time in any minimum but the start. A hop's end may fall further. A single hop may be undone, so these aren't the activation energies of diffusion. Climbing-image nudged elastic bands (NEBs) ran towards the likeliest neighbouring minima. A saddle was sought at each hump, and any that converged was relaxed down both sides, until saddles, or NEBs with no hump, joined the two ends, or a few rounds had run. The lowest hops found are given, with each sort of end in turn. Rates are from harmonic transition-state theory with quantum modes and no thermal expansion, times Skodje and Truhlar's tunnelling factor for a parabolic barrier. A prefactor is one saddle's rate divided by exp(−barrier/kT), so it includes the zero-point energy, which the barrier leaves out. Every method's rate has r²SCAN's prefactor, in which any other mode within 15 cm⁻¹ of zero counts as 15. The modes are the whole cell's, at the lower cutoff. Structures and charges are r²SCAN's. A way that was still unjoined after a few rounds of NEBs was dropped, unless those put it under every joined hop, in which case more were run. In, Ga and Zn count as bonded to O, F or N within 2.65, 2.35 and 2.5 Å, and to Cl within 0.35 more. Two anions are bonded within 2.1 Å, or 2.3 with Cl. A metal's count of O leaves out an added O₂. Its bond to O is broken or made if it passes that length by 0.15 Å on both sides.", "film's_making": "The film is modelled by 7 cubic, periodic and stoichiometric cells of 156 atoms, with no surface and no hydrogen of their own. A learned potential cooled each from a melt, at 30 K/ps from 1,900 to 700 K, at no pressure. Most compositions were cooled more slowly, but those like this one then tend to crystallise. 1 more of this film's cells was dropped for beginning to crystallise. r²SCAN relaxed the cells to zero pressure, though a cube keeps a shear stress of about 1 GPa, and aged them: it put a vacancy (neutral, and +2) or a proton at each O, or a hydride beside each metal atom, relaxed, undid that and relaxed again, and kept any form that was over 0.04 eV lower with no O–O or metal–metal bond. A wider search can still find lower ones. A sputtered or ALD film isn't made so, and its structure may differ.", "known_errors": "At 14 sites of seven such defects in two compositions, r²SCAN's search was repeated with about twice the starts and paths. Two, of F and Cl in an O's place, found lower starts and hadn't ended. Of the others' 14 lowest barriers, eight stayed within 0.05 eV, and six fell, by 3 to 23%, so a lower hop is often missed. Converged again in cells four times as large, in r²SCAN at the lower cutoff, 13 barriers moved by 0.06 eV (root mean square; 4% of their mean), and one of them by about 20%. Another, which moves 26 atoms, didn't converge there. At the same structures, 94 r²SCAN barriers, none of them O₂'s, differed in VASP by 0.05 eV (root mean square; 4% of their mean), and the oxide ion's by 9%. Against the RPA at the same structures, 131 barriers of F, Cl, N₂ and the oxide ion differed by 8% in r²SCAN, 4% in HSE06, 5% in DD-PBE0 and 14% in HISS (root mean squares, over their mean of 1.3 eV). These defects' prefactors weren't tested, and nor was the harmonic approximation.", "lab_check": "We know of no measured barrier or rate that is surely this defect's, so these values are unchecked.", "cell": {"atoms": "Ga24 Zn48 O84", "side_Å": 12.61, "film's_density_g/cm³": 5.14}, "site": "cell 3, site 124, an O that was chosen at random, apart from its cell's others", "charges": [{"charge": "−1", "start": {"it_is": "a fluoride ion", "its_anions": [{"atom": "F", "its_metals_(and_how_many_O_each_has)": "Ga at 1.95 Å (4 O), Zn at 2.09 Å (3 O), Zn at 2.41 Å (5 O)", "Bader_charge_e": -0.81}]}, "search": "21 relaxations at neighbouring places, 28 NEBs and 29 saddles, some of which may be the same", "hops": [{"hop": "F moves to another place", "its_move_Å": 3.61, "its_metals": {"kept": "Zn", "lost": "GaZn", "gained": "Zn2"}, "saddles_on_the_way": 2, "at_the_highest": "a rearrangement on the way", "film's_change": {"furthest_move": "F by 3.61 Å", "move_over_0.5_Å": "1 F, 4 O, 2 Zn and 1 Ga", "bonds_broken": "5 Zn–O", "bonds_made": "4 Zn–O"}, "saddle": {"its_unstable_mode_moves_most": "Zn", "its_anions": [{"atom": "F", "its_metals_(and_how_many_O_each_has)": "Zn at 1.98 Å (4 O), Ga at 2.04 Å (4 O), Zn at 2.09 Å (3 O), Zn at 2.40 Å (4 O)", "Bader_charge_e": -0.79}], "atoms_within_3.5_Å_of_the_moving_F_xyz": "F 0.00 0.00 0.00; Zn -0.74 1.08 1.48; Ga 1.84 -0.54 0.69; Zn 0.81 1.14 -1.56; O 1.83 -0.67 -1.32; Zn 0.08 -1.79 -1.59; O 0.95 0.12 2.37; O -1.27 2.22 -0.24; O 0.14 -2.81 0.02; O -1.94 -0.36 2.10; O -1.89 -1.27 -2.16; Zn -0.42 -1.12 3.14; O 3.24 0.76 0.76; O 1.92 2.65 -1.18; O 0.20 1.02 -3.33", "imaginary_wavenumber_cm⁻¹": 46}, "end": {"it_is": "a fluoride ion", "its_anions": [{"atom": "F", "its_metals_(and_how_many_O_each_has)": "Zn at 2.03 Å (4 O), Zn at 2.06 Å (4 O), Zn at 2.06 Å (4 O)", "Bader_charge_e": -0.79}]}, "end_over_the_start_eV": {"r²SCAN": 1.3, "HSE06": 1.37, "DD-PBE0": 1.43, "HISS": 1.52, "HSE06, relaxed": 1.35}, "barrier_eV": {"r²SCAN": 1.54, "HSE06": 1.63, "DD-PBE0": 1.7, "HISS": 1.84, "HSE06, relaxed": 1.6}, "barrier's_range_across_methods": {"eV": 0.29, "percent_of_their_mean": 18}, "zero-point_change_eV": -0.07, "rates": {"100 °C": {"prefactor_THz": 230.0, "log10_of_the_rate_per_second": {"r²SCAN": -6.5, "HSE06": -7.6, "DD-PBE0": -8.5, "HISS": -10.4, "HSE06, relaxed": -7.2}, "range_in_decades": 4.0}, "250 °C": {"prefactor_THz": 180.0, "log10_of_the_rate_per_second": {"r²SCAN": -0.6, "HSE06": -1.4, "DD-PBE0": -2.1, "HISS": -3.4, "HSE06, relaxed": -1.1}, "range_in_decades": 2.8}, "400 °C": {"prefactor_THz": 160.0, "log10_of_the_rate_per_second": {"r²SCAN": 2.7, "HSE06": 2.0, "DD-PBE0": 1.5, "HISS": 0.5, "HSE06, relaxed": 2.2}, "range_in_decades": 2.2}}}, {"hop": "F moves to another place", "its_move_Å": 3.78, "its_metals": {"kept": "none", "lost": "GaZn2", "gained": "Ga2Zn2"}, "saddles_on_the_way": 1, "film's_change": {"furthest_move": "F by 3.78 Å", "move_over_0.5_Å": "1 F", "bonds_broken": "1 Zn–O", "bonds_made": "1 Zn–O"}, "saddle": {"its_unstable_mode_moves_most": "F", "its_anions": [{"atom": "F", "its_metals_(and_how_many_O_each_has)": "Ga at 2.01 Å (4 O), Zn at 2.15 Å (4 O)", "Bader_charge_e": -0.81}], "atoms_within_3.5_Å_of_the_moving_F_xyz": "F 0.00 0.00 0.00; Ga -0.52 -1.61 -1.07; Zn -0.69 -0.77 1.88; O -1.80 -1.49 0.36; Ga 0.67 1.11 -1.99; O 0.96 -0.78 -2.03; O 0.78 2.32 -0.56; O -0.74 1.30 2.21; Zn 0.84 2.28 1.36; Zn -1.85 1.97 0.89; O 1.03 -0.74 2.83; O 3.13 -0.35 0.19; Ga 2.67 -1.14 -1.39; Zn -3.14 -0.65 -1.03; O -1.85 -1.46 -2.43; O 0.17 -3.36 -0.76; O -3.25 1.17 -0.07", "imaginary_wavenumber_cm⁻¹": 127}, "end": {"it_is": "a fluoride ion", "its_anions": [{"atom": "F", "its_metals_(and_how_many_O_each_has)": "Zn at 2.08 Å (4 O), Ga at 2.17 Å (4 O), Zn at 2.18 Å (4 O), Ga at 2.30 Å (4 O)", "Bader_charge_e": -0.82}]}, "end_over_the_start_eV": {"r²SCAN": 0.6, "HSE06": 0.64, "DD-PBE0": 0.65, "HISS": 0.7, "HSE06, relaxed": 0.63}, "barrier_eV": {"r²SCAN": 1.61, "HSE06": 1.64, "DD-PBE0": 1.68, "HISS": 1.75, "HSE06, relaxed": 1.64}, "barrier's_range_across_methods": {"eV": 0.14, "percent_of_their_mean": 8}, "zero-point_change_eV": -0.01, "rates": {"100 °C": {"prefactor_THz": 50.0, "log10_of_the_rate_per_second": {"r²SCAN": -8.1, "HSE06": -8.4, "DD-PBE0": -8.9, "HISS": -10.0, "HSE06, relaxed": -8.4}, "range_in_decades": 1.9}, "250 °C": {"prefactor_THz": 53.0, "log10_of_the_rate_per_second": {"r²SCAN": -1.8, "HSE06": -2.1, "DD-PBE0": -2.4, "HISS": -3.2, "HSE06, relaxed": -2.1}, "range_in_decades": 1.4}, "400 °C": {"prefactor_THz": 54.0, "log10_of_the_rate_per_second": {"r²SCAN": 1.7, "HSE06": 1.5, "DD-PBE0": 1.2, "HISS": 0.6, "HSE06, relaxed": 1.5}, "range_in_decades": 1.1}}}], "barriers_of_the_other_hops_that_were_found,_in_r²SCAN_at_the_lower_cutoff_eV": [1.67, 1.7, 1.77, 2.2]}], "note_on_the_runs": "A run of rough relaxations has up to four, with the time of all and the steps of the longest.", "run_times": ["rough r²SCAN relaxations of a search, in our DFT code, 6 runs (157 atoms): 119 to 883 s each on 4 vCPUs (AMD EPYC, AMD EPYC 9755, Intel Xeon).", "rough r²SCAN bands, with their saddles and descents, in our DFT code, 28 runs (157 atoms): 175 to 3,286 s each on 4 vCPUs (AMD EPYC, AMD EPYC 9755, Intel Xeon).", "r²SCAN saddle search and single point, in our DFT code, 2 runs (157 atoms): 219 to 260 s each on 8 vCPUs (AMD EPYC, Intel Xeon).", "single points in HSE06, DD-PBE0, HISS, with the search for lower states, in our DFT code, 4 runs (157 atoms): 36 to 37 s each on one H100.", "HSE06 saddle search and single point, in our DFT code, 2 runs (157 atoms): 22 to 55 s each on one H100.", "r²SCAN relaxation and single point, in our DFT code, 2 runs (157 atoms): 184 to 212 s each on 8 vCPUs (AMD EPYC).", "HSE06 relaxation and single point, in our DFT code, 2 runs (157 atoms): 21 to 22 s each on one H100.", "the whole cell's rough r²SCAN force constants, by finite differences, in our DFT code, 3 runs (157 atoms): 166 to 172 s each on one H100."]}